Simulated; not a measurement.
{"title": "Ordered monolayers of R–OH (R = octyl) on bare TiN(100)", "method": "Plane-wave PAW DFT in VASP 6.6.1, at 0 K with no vibrations. rev-vdW-DF2 relaxed the structures, and r²SCAN+rVV10, optB88-vdW and BEEF-vdW are single points on those. The three vdW-DFs use VASP's recommended PAW datasets at 500 eV, and r²SCAN+rVV10 harder ones at 600 eV. The single points have real-space projectors, a dipole correction and on a metal a finer mesh of k-points than the relaxations. Smearing is Gaussian, of 0.15 eV on a metal and otherwise 0.03, and energies are extrapolated to none. At each density, rigid molecules with extended chains were packed from random starts, the learned potential PET-MAD-S with D3 relaxed and varied the best of those, and DFT relaxed the lowest few. The free molecule is the lowest of up to four conformers, with its chain extended. Where a layer seemed to lie too high it had a further start, which was built from a like layer with another tail or on a like face, or came from a longer search on the potential.", "known_errors": "This kind of calculation missed our marks against measured monolayers, each of which was compared at its measured density, or else at the one with the lowest energy per molecule. For 33 layers the change of work function was off by 0.5 to 0.6 eV (69 to 87%, by the functional), mostly too negative, which is about as poor as guessing one value. Only 8 of those were measured from a clean face, and there rev-vdW-DF2 was off by 0.4 eV (56%). The tilts of 22 were off by 23° (109%), mostly too large. The thicknesses of 13 were off by 18%, and the densities of 18 by 19%, both mostly too small. The energies are unchecked. A second, harder search of 55 random layers found a packing over 0.1 eV lower for 3 of them, by up to 0.3 eV (16%). It moved their changes of work function, which depend strongly on the packing, by about 0.14 eV (12%) on average, and by up to 1.6 eV. Finer k-points moved 16 layers' energies by at most 0.02 eV (0.3% on average). The layer is a perfect crystal with at most three molecules in its cell, on a flat face. So small a cell can space the heads unevenly, which overstates a layer's crowding. A real layer has disordered chains, domains and pinholes, and may rebuild the face, as thiolates do on Cu, Ag and Au by binding adatoms. The search started from the stated form of the head, with acidic protons free to move, so another form may be lower. No barrier to forming the layer, or to its falling apart, was calculated. The energies leave out the entropy that a gas loses on binding, and any solvent, so they don't by themselves say which density forms. ", "face": {"name": "bare TiN(100)", "made": "The slab was cut from the bulk crystal, with 4 atomic layers. The lowest 2 are held at the bulk's places. It keeps the lattice constants of r²SCAN+rVV10, and was relaxed again in each layer's own cell."}, "molecule": {"formula": "C₈H₁₈O", "smiles": "OCCCCCCCC", "R": "octyl"}, "equation": "R–OH → RO* + ½ H₂", "notation": "* marks what is on the face, and a negative energy is downhill from the clean face and the gas. A tilt is from the face's normal, and the thickness runs from the clean face's highest atom to each molecule's highest, both other than H, and is averaged over the cell's molecules. The change of work function is that of the vacuum level over the face, against that under the slab.", "layers": [{"molecules_per_nm²": 4.48, "area_per_molecule_Å²": 22.3, "molecules_in_the_cell": 2, "k_points": "4×10", "energy_of_the_equation_per_molecule_eV": {"rev-vdW-DF2": -1.87, "r²SCAN+rVV10": -2.07, "optB88-vdW": -2.28, "BEEF-vdW": -1.57}, "energy_per_area_in_rev-vdW-DF2_eV_per_nm²": -8.4, "change_of_work_function_eV": {"rev-vdW-DF2": 0.28, "r²SCAN+rVV10": 0.47, "optB88-vdW": 0.33, "BEEF-vdW": 0.41}, "work_function_of_the_clean_slab_eV": {"rev-vdW-DF2": 3.19, "r²SCAN+rVV10": 2.79, "optB88-vdW": 3.18, "BEEF-vdW": 3.14}, "tilt_of_each_tail_degrees": [38, 44], "thickness_Å": 9.5, "gauche_bonds_within_the_cell's_tails": 0, "each_molecule's_bonds_to_the_face_Å": ["O–Ti 1.85", "O–Ti 1.83"], "packings_relaxed_with_the_potential": 80, "DFT's_other_packings_above_it_eV_per_molecule": [0.04, 0.06]}, {"molecules_per_nm²": 3.74, "area_per_molecule_Å²": 26.8, "molecules_in_the_cell": 1, "k_points": "7×10", "energy_of_the_equation_per_molecule_eV": {"rev-vdW-DF2": -1.89, "r²SCAN+rVV10": -2.1, "optB88-vdW": -2.3, "BEEF-vdW": -1.63}, "energy_per_area_in_rev-vdW-DF2_eV_per_nm²": -7.1, "change_of_work_function_eV": {"rev-vdW-DF2": 0.01, "r²SCAN+rVV10": 0.19, "optB88-vdW": 0.05, "BEEF-vdW": 0.14}, "work_function_of_the_clean_slab_eV": {"rev-vdW-DF2": 3.2, "r²SCAN+rVV10": 2.79, "optB88-vdW": 3.2, "BEEF-vdW": 3.15}, "tilt_of_each_tail_degrees": [51], "thickness_Å": 8.3, "gauche_bonds_within_the_cell's_tails": 0, "each_molecule's_bonds_to_the_face_Å": ["O–Ti 1.84"], "packings_relaxed_with_the_potential": 57, "DFT's_other_packings_above_it_eV_per_molecule": [0.1, 0.12]}, {"molecules_per_nm²": 3.2, "area_per_molecule_Å²": 31.2, "molecules_in_the_cell": 2, "k_points": "5×6", "energy_of_the_equation_per_molecule_eV": {"rev-vdW-DF2": -1.88, "r²SCAN+rVV10": -2.09, "optB88-vdW": -2.27, "BEEF-vdW": -1.62}, "energy_per_area_in_rev-vdW-DF2_eV_per_nm²": -6.0, "change_of_work_function_eV": {"rev-vdW-DF2": 0.1, "r²SCAN+rVV10": 0.26, "optB88-vdW": 0.14, "BEEF-vdW": 0.21}, "work_function_of_the_clean_slab_eV": {"rev-vdW-DF2": 3.19, "r²SCAN+rVV10": 2.79, "optB88-vdW": 3.19, "BEEF-vdW": 3.15}, "tilt_of_each_tail_degrees": [57, 58], "thickness_Å": 7.4, "gauche_bonds_within_the_cell's_tails": 0, "each_molecule's_bonds_to_the_face_Å": ["O–Ti 1.86", "O–Ti 1.84"], "packings_relaxed_with_the_potential": 80, "DFT's_other_packings_above_it_eV_per_molecule": [0.07, 0.07, 0.08]}], "between_the_densities": {"molecules_per_nm²_with_the_lowest_energy_per_molecule": {"rev-vdW-DF2": 3.74, "r²SCAN+rVV10": 3.74, "optB88-vdW": 3.74, "BEEF-vdW": 3.74}, "one_density_is_within_0.05_eV_of_the_lowest_in_every_method": true, "energy_of_each_added_molecule_eV": {"from 3.20 to 3.74 per nm²": {"rev-vdW-DF2": -2.0, "r²SCAN+rVV10": -2.1, "optB88-vdW": -2.4, "BEEF-vdW": -1.7}, "from 3.74 to 4.48 per nm²": {"rev-vdW-DF2": -1.7, "r²SCAN+rVV10": -2.0, "optB88-vdW": -2.2, "BEEF-vdW": -1.3}}, "note": "An added molecule's energy is a small difference between two layers, which magnifies their errors several times."}, "structure_of_one_layer": {"molecules_per_nm²": 4.48, "cell_Å": [[-0.0, 10.77, 0.0], [-4.142, -0.828, 0.0], [0.0, 0.0, 36.0]], "atoms_Å": ["Ti -0.41 2.07 1.00 held", "N -2.49 1.66 1.00 held", "Ti -2.49 1.66 3.11 held", "N -0.41 2.07 3.11 held", "Ti -0.42 2.07 5.23", "N -2.49 1.66 5.24", "Ti -2.49 1.66 7.23", "N -2.90 3.73 7.34", "Ti -2.90 3.73 1.00 held", "N -0.83 4.14 1.00 held", "Ti -0.83 4.14 3.11 held", "N -2.90 3.73 3.11 held", "Ti -2.90 3.72 5.23", "N -0.83 4.14 5.27", "Ti -0.83 4.15 7.59", "N -1.25 6.23 7.35", "Ti -3.73 7.87 1.00 held", "N -1.66 8.28 1.00 held", "Ti -1.66 8.28 3.11 held", "N -3.73 7.87 3.11 held", "Ti -3.73 7.91 5.22", "N -1.66 8.28 5.24", "Ti -1.66 8.29 7.22", "N -2.07 -0.41 7.33", "Ti -2.07 -0.41 1.00 held", "N 0.00 0.00 1.00 held", "Ti 0.00 0.00 3.11 held", "N -2.07 -0.41 3.11 held", "Ti -2.07 -0.41 5.23", "N -0.00 0.01 5.27", "Ti -0.01 -0.00 7.57", "N -0.42 2.06 7.34", "Ti -1.24 6.21 1.00 held", "N -3.31 5.80 1.00 held", "Ti -3.31 5.80 3.11 held", "N -1.24 6.21 3.11 held", "Ti -1.24 6.18 5.22", "N -3.32 5.80 5.24", "Ti -3.31 5.79 7.22", "N -3.73 7.86 7.34", "O -4.00 9.81 9.42", "C -3.04 9.16 10.21", "C -3.66 8.09 11.10", "C -2.66 7.45 12.06", "C -3.31 6.50 13.07", "C -2.32 5.90 14.08", "C -2.99 5.03 15.14", "C -2.00 4.46 16.17", "C -2.65 3.56 17.22", "H -2.25 8.68 9.57", "H -2.50 9.91 10.82", "H -4.13 7.31 10.46", "H -4.48 8.55 11.68", "H -2.13 8.25 12.62", "H -1.88 6.91 11.49", "H -4.10 7.04 13.62", "H -3.82 5.68 12.53", "H -1.55 5.31 13.55", "H -1.78 6.73 14.58", "H -3.77 5.61 15.66", "H -3.52 4.19 14.65", "H -1.21 3.90 15.64", "H -1.49 5.30 16.67", "H -3.41 4.11 17.80", "H -3.15 2.70 16.75", "H -1.90 3.17 17.92", "O -4.87 3.35 9.41", "C -3.98 3.55 10.48", "C -3.23 2.27 10.85", "C -2.55 2.40 12.22", "C -1.88 1.11 12.70", "C -1.26 1.25 14.09", "C -0.65 -0.05 14.62", "C -0.09 0.07 16.03", "C 0.49 -1.24 16.56", "H -3.25 4.35 10.22", "H -4.56 3.90 11.36", "H -2.46 2.06 10.07", "H -3.94 1.43 10.84", "H -3.31 2.71 12.96", "H -1.80 3.22 12.19", "H -2.64 0.30 12.72", "H -1.11 0.80 11.97", "H -0.49 2.04 14.08", "H -2.04 1.60 14.80", "H -1.42 -0.85 14.60", "H 0.15 -0.39 13.93", "H 0.69 0.85 16.05", "H -0.89 0.42 16.71", "H -0.28 -2.03 16.60", "H 1.30 -1.61 15.90", "H 0.90 -1.13 17.57"]}, "run_times": ["rev-vdW-DF2 relaxation of a molecule in VASP, with the learned potential PET-MAD-S choosing the steps, 2 runs (27 atoms): 233 to 370 s each on 32 vCPUs (AMD EPYC).", "single points of a molecule in VASP, in rev-vdW-DF2, optB88-vdW, BEEF-vdW (27 atoms): 374 s on 32 vCPUs (AMD EPYC).", "single points of a molecule in VASP, in r²SCAN+rVV10 (27 atoms): 314 s on 32 vCPUs (Intel Xeon).", "rev-vdW-DF2 relaxation of a molecule in VASP, with the learned potential PET-MAD-S choosing the steps (2 atoms): 160 s on 8 vCPUs (AMD EPYC).", "single points of a molecule in VASP, in rev-vdW-DF2, optB88-vdW, BEEF-vdW (2 atoms): 206 s on 8 vCPUs (AMD EPYC).", "single points of a molecule in VASP, in r²SCAN+rVV10 (2 atoms): 183 s on 8 vCPUs (AMD EPYC).", "search over packings with the learned potential PET-MAD-S and D3, 2 runs (92 to 108 atoms): 510 to 592 s each on 32 vCPUs (AMD EPYC).", "rev-vdW-DF2 relaxation in VASP, with the learned potential PET-MAD-S choosing the steps, 9 runs (56 to 108 atoms): 1,863 to 2,929 s each on 32 vCPUs (AMD EPYC, Intel Xeon).", "rev-vdW-DF2 relaxation in VASP, with the learned potential PET-MAD-S choosing the steps, 8 runs (24 to 50 atoms): 1,071 to 2,972 s each on 16 vCPUs (AMD EPYC, Intel Xeon).", "single points in VASP, in rev-vdW-DF2, optB88-vdW, BEEF-vdW, 4 runs (56 to 108 atoms): 2,433 to 4,236 s each on 32 vCPUs (AMD EPYC, Intel Xeon).", "single points in VASP, in rev-vdW-DF2, optB88-vdW, BEEF-vdW, 4 runs (24 to 50 atoms): 2,056 to 4,457 s each on 16 vCPUs (AMD EPYC).", "single points in VASP, in r²SCAN+rVV10, 6 runs (24 to 108 atoms): 2,688 to 11,643 s each on 32 vCPUs (AMD EPYC, Intel Xeon).", "single points in VASP, in rev-vdW-DF2, with spin, 2 runs (92 to 108 atoms): 1,245 to 1,579 s each on 32 vCPUs (AMD EPYC, Intel Xeon).", "search over packings with the learned potential PET-MAD-S and D3 (50 atoms): 233 s on 16 vCPUs (AMD EPYC).", "single points in VASP, in rev-vdW-DF2, with spin (50 atoms): 1,084 s on 16 vCPUs (AMD EPYC)."]}